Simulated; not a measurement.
{"material": "P-42₁m AgYTe₂(001) on I4/mmm PbF₄(001)", "family": "junctions of semiconductors and insulators", "design": {"substrate": "PbF4", "film": "AgYTe2", "fit": 1}, "method": "Our DFT code. r²SCAN+rVV10 with PAW at 480 eV and a dipole correction, on two stoichiometric slabs that meet at one interface, in vacuum. A metal's slab is about 12 Å thick, and another's about 18 to 22 Å, or less in the densest crystals. The learned potential PET-MAD, with D3, thins the strained film, relaxes each slab's far face, and searches the placings of a few stored endings. It moves a magnetic metal, and some other magnets, only as a whole, and those thin as a usual metal does. For up to three pairs of endings, DFT then relaxes up to 6 Å on each side of the interface, with the rest of the film rigid, and the same atoms of each slab alone. The values are those of the pair with the highest work of separation less the cost of its two cuts, which is the potential's less what the bare slabs gain in DFT. Band edges are the unstrained bulk crystals' in HSE06, plus spin–orbit shifts from r²SCAN in VASP where an element is as heavy as Cu (in a magnet, only with Se, Br, Te or I). They are lined up by the atoms' potentials in each slab's middle, and followed to the interface along any field there. Where a metal's carriers enter r²SCAN's own bands, they are read just behind the relaxed atoms. The crystals were relaxed once beforehand in VASP's r²SCAN+rVV10, and PET-MAD ranked their faces.", "check_against_measurements": {"summary": "The valence offsets were compared with published measurements on 103 pairs, whatever face was measured, and the conduction offsets on 40, many of them derived from measured gaps. They were 0.91 and 0.93 eV off (root mean square). Half of the valence offsets were within 0.38 eV, but 19 missed by over 1 eV, and the worst by 3.9 eV. Sorted afterwards, those with a face that is said to be made neutral by a partly filled plane, or with a warning of a field, did no better than predicting no change, and those with a gap of over 6 eV were about 1.2 eV off. The work and the dipole are unchecked. About a fifth of the library was added after this comparison: most of its magnets, ordered alloys and semimetals, every crystal of over 24 atoms, and those with Pr, Nd or a noble gas.", "properties": {"valence offset": {"bar": "missed, with a mean error in a change of 0.92 eV, against a bar of 0.35 and 1.76 for predicting no change", "least_change_taken_as_resolved": "0.95 eV"}, "conduction offset": {"bar": "missed, with a mean error in a change of 0.70 eV, against a bar of 0.35 and 1.42 for predicting no change", "least_change_taken_as_resolved": "0.95 eV"}}}, "known_limit": "Our DFT code often warns that a k-mesh, which is shifted off Γ, lacks the crystal's symmetry. For 107 bulk crystals with that warning, the HSE06 gaps were within 0.1 eV of VASP's. Its effect on the slabs is untested.", "no_result": "In the learned potential PET-MAD the two crystals' atoms mix at once, so the search found no abrupt interface.", "run_times": ["HSE06 band edges of a bulk crystal in our DFT code, 2 runs (5 to 8 atoms): 6 to 19 s each on 16 vCPUs (AMD EPYC).", "r²SCAN+rVV10 potentials and edges of a bulk crystal in our DFT code, 2 runs (5 to 8 atoms): 5 to 6 s each on 16 vCPUs (AMD EPYC)."]}